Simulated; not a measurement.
{"formula": "Ta2NiTe5", "space_group": "Cmcm", "property": "Bader charges", "method": {"name": "r²SCAN+rVV10, with Bader's analysis of the density", "program": "our DFT code", "known_error": "In our tests on over 100 crystals, our DFT code's and VASP's mean charges of an element differed by 0.01 e in the median, and by about 0.3 e at most, in perchlorates, where our DFT code's match a calculation with all the electrons."}, "notes": ["Sites are numbered by element in the order of the structure's list, and are given only where an element's atoms differ by 0.05 e or more.", "A Bader charge is not an oxidation state: in a salt it's usually smaller, and in an alloy it also counts how the atoms share the space.", "Our own script averages the atoms' charges, and gives any maximum of the density on a bond between two like atoms of a non-metal or metalloid to those atoms.", "Electrons between the atoms, as in an electride, count as an atom's unless the density has a maximum there.", "The values leave out spin–orbit coupling."], "structure": {"cell": {"a": 3.645, "b": 14.147, "c": 16.678}, "sites": [["Ni", "4c", 0, 0.2069, 0.25], ["Ta", "8f", 0, 0.2776, 0.6145], ["Te", "4c", 0, 0.8308, 0.25], ["Te", "8f", 0, 0.0815, 0.1436], ["Te", "8f", 0, 0.3531, 0.0465]], "relaxed_in": "r²SCAN+rVV10", "starting_structure": "a guess, made by putting other elements into another crystal's structure, and relaxing or resizing it with learned potentials"}, "values": {"mean_charges_e": {"Ni": -0.17, "Ta": 1.39, "Te": -0.52}, "charges_of_unlike_sites_e": {"Te1": -0.44, "Te2": -0.44, "Te3": -0.64}, "mean_basin_volumes_Å3": {"Ni": 13.6, "Ta": 15.1, "Te": 34.2}}, "ground_state": {"method": "r²SCAN+rVV10", "program": "our DFT code", "energy_above_hull_meV_per_atom": 0, "magnetic_order": "none"}, "run_times": {"this_property": ["Our DFT code, r²SCAN+rVV10 single point with Bader charges (16 atoms, 324 k-points): 39 s on 16 vCPUs (AMD EPYC)."]}}